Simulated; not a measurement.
{"formula": "Fr2Ag2ZrTe4", "space_group": "C222", "property": "effective masses", "method": {"name": "r²SCAN+rVV10 without spin–orbit coupling or phonons, as the bare bands' conductivity masses, averaged over each edge's carriers at 300 K", "program": "The DFT code and BoltzTraP2 26.3.1", "known_error": "In our tests against HSE06 with spin–orbit coupling, r²SCAN's mean masses were 8% off for the electrons of 12 semiconductors and 13% off for the holes of nine, which were mostly too light."}, "notes": ["A carrier's mass is the harmonic mean over directions.", "The distance to the next band is the least at one k-point, among the states within 0.1 eV of the edge.", "Spin–orbit coupling on its heavy atoms can change the masses markedly.", "Coordinates of k are in the reciprocal axes of the conventional cell.", "The remaining notes are on the crystal's structure and ground state.", "Nearly all the compounds of Fr from which the hull is built are copies of like elements' compounds, so a missing competing phase is likelier than usual.", "r²SCAN+rVV10 puts Cu's and Ag's filled d levels too high, so such a compound's gap is typically 0.6 to 1.1 eV too narrow, and can close."], "structure": {"cell": {"a": 6.577, "b": 15.437, "c": 6.575}, "sites": [["Fr", "4k", 0.25, 0.25, 0.2611], ["Ag", "2a", 0, 0, 0], ["Ag", "2c", 0.5, 0, 0.5], ["Zr", "2b", 0, 0.5, 0], ["Te", "8l", 0.2428, 0.3965, 0.7586]], "relaxed_in": "r²SCAN+rVV10", "starting_structure": "a guess, made by putting other elements into another crystal's structure, with its cell estimated from like compounds, by learned potentials and a fit to DFT's volumes"}, "values": {"electron_mass_mₑ": 0.66, "electron_masses_by_direction_mₑ": {"along a": 0.47, "along c": 0.72, "along b": 0.96}, "electron_density_of_states_mass_mₑ": 0.66, "effective_density_of_conduction_states_at_300_K_per_cm3": 1.3e+19, "conduction_bottom_at": "zone-boundary point k = (0, 1, 0)", "distance_to_the_next_conduction_band_eV": 0.49, "hole_mass_mₑ": 0.91, "hole_masses_by_direction_mₑ": {"along b": 0.58, "along c": 1.0, "along a": 1.6}, "hole_density_of_states_mass_mₑ": 0.97, "effective_density_of_valence_states_at_300_K_per_cm3": 2.4e+19, "valence_top_at": "zone-boundary point k = (0, 0, 0.5)", "distance_to_the_next_valence_band_eV": 0.32}, "ground_state": {"method": "r²SCAN+rVV10", "program": "dft", "energy_above_hull_meV_per_atom": 0, "magnetic_order": "none"}, "run_times": {"this_property": ["r²SCAN+rVV10 single point with band energies, 2 runs (9 atoms, 36 k-points): 83 s (bands at 36 k-points) and 94 s (bands at 25 k-points) on 4 vCPUs (Intel Xeon).", "r²SCAN+rVV10 single point with band energies, 4 runs (9 atoms, 36 k-points): from 68 s to 90 s (both of those: bands at 320 k-points) on 16 vCPUs (Intel Xeon), summing to 5.2 min.", "BoltzTraP2, band interpolation and Boltzmann transport (9 atoms, 4 bands, 485 irreducible k-points): 13 s on 4 vCPUs (AMD EPYC).", "Together these used 96 vCPU-minutes."]}}